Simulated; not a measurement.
{"series": "Pairs of P on a site of Si with a defect on a site of O in zircon-type HfSiO4, at the charge +1", "what_changes": "the partner", "about": "These values are gathered from the members' own records, and the series may have further members that aren't given here. A pair of members is compared in the methods that have both. The methods disagree on it if two put it in opposite orders, each by more than any stated margin, and it's otherwise too close to tell if one is within that margin. Signs are counted likewise. A percentage is null where the mean size is within the margin. Agreement between methods doesn't show that they're right.", "quantities": [{"quantity": "the relaxation volume with the Fermi level tied to the conduction band's edge, in Å³", "methods_and_checks": ["Plane-wave PAW DFT, from supercells' stresses, with each method on its own lattice. Against measurements, and as a share of their mean size, HSE06 missed the volumes of 12 dopants in Si, Ge, GaAs and diamond by 20% on average, the pressure shifts of 16 levels in Si, Ge, GaAs and InP by 19%, and the traceless dipoles of 6 defects in Si and diamond by 26%, with every clear sign right. Most of those levels' shifts are largely the band's own. No other host was checked, and so no oxide or nitride."], "members": [{"member": "N on a site of O", "HSE06": 4.4, "DD-r²SCAN": 4.3, "r²SCAN": 4.3}, {"member": "a vacancy of O", "HSE06": 0.1, "DD-r²SCAN": 0.0, "r²SCAN": 0.1}], "agreement": {"margin": 0.7, "all methods": {"on_each_member's_sign": {"agree": 1, "disagree": 0, "too_close_to_tell": 1}, "on_each_pair's_order": {"agree": 1, "disagree": 0}}, "DD-r²SCAN against HSE06": {"on_each_member's_sign": {"agree": 1, "disagree": 0, "too_close_to_tell": 1}, "on_each_pair's_order": {"agree": 1, "disagree": 0}, "mean_difference": -0.1, "mean_absolute_difference_as_percent_of_the_mean_size": 4.4, "mean_absolute_difference_in_changes_between_members_as_percent_of_their_mean_size": 0.0}, "r²SCAN against HSE06": {"on_each_member's_sign": {"agree": 1, "disagree": 0, "too_close_to_tell": 1}, "on_each_pair's_order": {"agree": 1, "disagree": 0}, "mean_difference": -0.05, "mean_absolute_difference_as_percent_of_the_mean_size": 2.2, "mean_absolute_difference_in_changes_between_members_as_percent_of_their_mean_size": 2.3}}}]}